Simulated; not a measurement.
{"formula": "La4Si7", "space_group": "C222_1", "property": "relaxed structure and formation energy", "method": {"name": "r²SCAN", "program": "our DFT code", "known_error": "On alloys and other crystals with few anions or none in our tests, it missed measured formation enthalpies by 0.05 eV per atom and volumes by 1.5% on average. Its competing phases and elements may have used any of our builds. Put on one zero, their energies agreed within 0.13 meV per atom in nine of ten, but about one magnetic run in fifty ended in another state."}, "notes": ["A learned potential took the relaxation's first steps, and DFT finished it. No distortion of lower symmetry was looked for, except any that an order of spins or orbitals brings, so the crystal may be unstable against one.", "The hull is built from a list of measured and predicted phases of these elements, in the same method. Most of those were relaxed by a learned potential and then loosely by DFT, which in a few left the potential's cell as it was.", "The states at the Fermi level are averaged over about 0.1 eV.", "A label such as La1 counts that element's sites, in the structure's order.", "The formation energy is relative to double hcp La and diamond Si."], "structure": {"cell": {"a": 6.017, "b": 14.104, "c": 12.025}, "sites": [["La", "4a", 0.0204, 0, 0], ["La", "4b", 0, 0.4972, 0.25], ["La", "8c", 0.2362, 0.2503, 0.3737], ["Si", "4b", 0, 0.9207, 0.25], ["Si", "8c", 0.0243, 0.4154, 0.9971], ["Si", "8c", 0.2304, 0.1684, 0.626], ["Si", "8c", 0.2426, 0.3352, 0.6243]], "relaxed_in": "r²SCAN", "before_relaxation": {"source": "a guess, made by putting other elements into another crystal's structure, and relaxing or resizing it with learned potentials", "space_group": "C222_1", "cell": {"a": 6.003, "b": 14.048, "c": 12.008}, "sites": [["La", "4a", 0.0194, 0, 0], ["La", "4b", 0, 0.4982, 0.25], ["La", "8c", 0.2353, 0.2496, 0.372], ["Si", "4b", 0, 0.9211, 0.25], ["Si", "8c", 0.0222, 0.4153, 0.9973], ["Si", "8c", 0.232, 0.168, 0.6256], ["Si", "8c", 0.2422, 0.3352, 0.6232]]}}, "values": {"formation_energy_eV_per_atom": -0.741, "energy_above_hull_meV_per_atom": 2, "cohesive_energy_eV_per_atom": 5.14, "band_gap_eV": 0.0, "states_at_fermi_level_per_eV_per_atom": 0.45, "unenhanced_sommerfeld_coefficient_mJ_per_K2_per_mol_of_atoms": 1.06, "density_g_per_cm3": 4.9, "volume_Å3_per_atom": 23.19, "magnetic_order": "none", "dimensions_of_bonding": 3, "is_polar": false, "nearest_neighbours_Å": {"Si–Si": 2.35, "La–Si": 3.11}, "neighbours": {"La1 and La2": "10 Si at 3.11 to 3.26 Å", "La3": "11 Si at 3.12 to 3.28 Å", "Si1 and Si4": "2 Si at 2.35 to 2.45 Å (116 to 117° apart) and 6 La at 3.11 to 3.28 Å", "Si2": "3 Si (1 at 2.39, 1 at 2.44 and 1 at 2.45 Å) and 6 La at 3.12 to 3.26 Å", "Si3": "3 Si (1 at 2.35, 1 at 2.39 and 1 at 2.44 Å) and 6 La at 3.19 to 3.25 Å"}, "lowest_mixture_of_other_formulas": [{"formula": "La6Si11", "space_group": "P2_1/c", "share_of_atoms": 0.515, "formation_energy_eV_per_atom": -0.733, "structure_is_by_analogy": true}, {"formula": "La3Si5", "space_group": "P-62c", "share_of_atoms": 0.485, "formation_energy_eV_per_atom": -0.753, "structure_is_by_analogy": true}], "energy_above_that_mixture_meV_per_atom": 2}, "notes_on_the_results": {"notes": ["Only estimates put some other structures of this formula higher, so one may still be lower. They rest partly on a stored DFT result in ABINIT's r²SCAN, shifted by a fit to the scale of our DFT code's r²SCAN, and partly on a structure that a learned potential relaxed, and DFT didn't. The nearest are in space groups C2/m and Pmm2, and are estimated to lie about 20 and 40 meV per atom higher.", "The relaxed crystal is itself among the listed phases, one built by analogy with a form of La₄Ge₇.", "No lower state came from starting with parallel or opposed spins."]}, "run_times": {"relaxation_and_ground_state": ["The learned potential PET-MAD, first guess at the structure, which DFT may not use (22 atoms): 20 s on 4 vCPUs (AMD EPYC).", "Our DFT code, r²SCAN single point, 2 runs (22 atoms): 30 s (80 k-points, light settings) and 46 s (16 k-points, spin-polarised) on 4 vCPUs (AMD EPYC).", "Our DFT code, r²SCAN single point, 11 runs: from 9 s (22 atoms, 81 k-points, light settings) to 33 s (44 atoms, 40 k-points, spin-polarised, light settings) on 16 vCPUs (AMD EPYC), summing to 3.9 min.", "Our DFT code, r²SCAN relaxation (22 atoms, 80 k-points, 5 steps): 27 s on 16 vCPUs (AMD EPYC).", "Our DFT code, r²SCAN single point with band energies (22 atoms, 120 k-points, bands at 99 k-points): 54 s on 16 vCPUs (AMD EPYC).", "Together these used 90 vCPU-minutes."]}}